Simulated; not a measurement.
{"material": "Fm-3m NdSe(100) on Ia-3 Sc₂O₃(100)", "family": "metals on semiconductors and insulators", "design": {"substrate": "Sc2O3", "film": "NdSe", "fit": 1}, "method": "One abrupt interface between two stoichiometric slabs in vacuum, at 0 K, with the film strained to the substrate. Indices are on the axes of each space group's standard setting. Each crystal was relaxed beforehand in r²SCAN+rVV10 in VASP. The learned potential PET-MAD ranked its faces and endings, and with D3 chose the arrangement, and but for magnetic metals and some other magnets set the film's thinning and inner displacements and each slab's far face, which DFT holds as they are. r²SCAN+rVV10 in our DFT code (PAW, 480 eV, dipole correction) relaxed up to 6 Å on each side of the interface, and the same atoms of each slab alone, for up to three pairs of endings. The values are those of the pair with the highest work of separation less the cost of its two cuts, which is the potential's less what the bare slabs gain in DFT. Band edges are those of the unstrained bulk crystals in HSE06, plus any spin–orbit shift from r²SCAN in VASP, lined up by the atoms' potentials in each slab's middle, and followed to the interface along any field there.", "check_against_measurements": {"summary": "The barriers were compared with published measurements on 249 pairs, whatever face was measured and with a pair's two barriers related by its measured gap, and were 0.45 eV off for electrons and 0.53 for holes (root mean square), with the largest misses on wide gaps. Their differences between two substrates under one metal beat predicting none, though for electrons only narrowly without the gaps of over 5 eV, but those between two metals on one substrate didn't: they were 0.44 eV off against 0.38, though 70% of those measured at 0.2 eV or more had the right sign. The works were compared with those of 62 pairs, mostly from liquid drops on ceramics or glass and then raised by 28% (the median by which the solid metals' calculated surface energies exceed their liquids' measured surface tensions), and were 0.76 J/m² too high on average, most of all on nitrides, SiC and diamond, and their differences were worse than predicting none (1.04 against 0.54 J/m²). The dipole is unchecked. Where two metals' barriers were calculated to differ by 0.65 eV or more, the measured difference was typically a third of that, so a ranking of metals is the calculation's, and may not hold in real contacts. The 25 electron barriers that were calculated at 0.6 eV or less, with 1.5 eV or more for holes, were 0.5 eV too low on average. About a fifth of the library was added after this comparison: most of its magnets, ordered alloys and semimetals, every crystal of over 24 atoms, and those with Pr, Nd or a noble gas. Eleven electron barriers with those metals, seven of them Cr's, were then 0.77 eV off, or 0.43 without Cr on BN, which was 2.2 eV too low. Three more were stopped unfinished.", "properties": {"electron barrier": {"bar": "missed, with an error in a change of substrate of 0.63 eV, against a bar of 0.40 and 1.31 for predicting no change", "least_change_taken_as_resolved": "0.65 eV"}, "hole barrier": {"bar": "missed, with an error in a change of substrate of 0.80 eV, against a bar of 0.40 and 1.71 for predicting no change", "least_change_taken_as_resolved": "0.8 eV"}}, "failed": {"a barrier's change between two metals on one substrate": "an error of 0.44 eV, against a bar of 0.40 and 0.38 for predicting no change", "work of separation": "an error in a change of 1.04 J/m², against a bar of 0.45 and 0.54 for predicting no change"}}, "warnings": ["The 4f electrons of Nd are held in the core, as for a trivalent atom, by pslibrary's PAW files with an added f projector that was set by agreement with VASP.", "Only those faces of Sc₂O₃ that have small cells were tried, so it may have one of lower energy.", "Nothing tests how far the two crystals would react in time, or whether this interface could be grown. Other faces, endings or oxygen contents can give very different values."], "caution": "Some of these results are doubtful; see the notes after them.", "substrate": {"formula": "Sc2O3", "space_group": "Ia-3", "lattice_lengths_A": [9.841, 9.841, 9.841], "face": "(100)", "cells_in_the_ending": 1, "outer_planes_before_relaxing": "O, Sc₂ at 1.2 Å, Sc₂ at 1.5 Å, O₇ at 2.3 Å (the cut goes through a plane of O₈, and leaves it partly filled, with O)", "on_the_relaxed_bare_face": "each element's outermost atom lies at a depth of 0.0 Å for O and 1.2 Å for Sc", "hse06_gap_eV": 5.69, "r2scan_rvv10_gap_without_spin_orbit_coupling_eV": 4.42, "spin_orbit_coupling_included": false, "bare_ionisation_energy_eV": 6.22, "bare_electron_affinity_eV": 0.53}, "film": {"formula": "NdSe", "space_group": "Fm-3m", "lattice_lengths_A": [5.956, 5.956, 5.956], "face": "(100)", "cells_in_the_ending": 1, "outer_planes_before_relaxing": "NdSe, NdSe at 3.0 Å", "on_the_relaxed_bare_face": "each element's outermost atom lies at a depth of 0.0 Å for Se and 0.3 Å for Nd", "note": "The lattice lengths are the unstrained crystal's, and the bare levels the strained film's.", "bare_work_function_eV": 2.42}, "fit": "5 cells of NdSe(100) on 1 of Sc₂O₃(100), with [031] along [001], in 96.9 Å² and 200 atoms; the film is strained by +4.5% and +4.5% in the plane and −1.2% along its normal", "values": {"electron_barrier_eV": 0.64, "hole_barrier_eV": 5.04, "work_of_separation_J_per_m2": 1.49, "shortest_distance_across_A": 2.25, "interface_dipole_eV": 1.24}, "standard_errors": {"electron_barrier_eV": 0.09, "hole_barrier_eV": 0.09, "interface_dipole_eV": 0.09}, "definitions": {"electron_barrier_eV": "The substrate's conduction edge less the Fermi level.", "hole_barrier_eV": "The Fermi level less the substrate's valence edge.", "work_of_separation_J_per_m2": "The energy to part the interface into two relaxed slabs, with the film still strained.", "shortest_distance_across_A": "The shortest distance between an atom of the substrate and one of the film.", "interface_dipole_eV": "How far joining raises the film's levels against the substrate's, from where a common vacuum level puts them.", "standard_errors": "Rough allowances for tied endings, a field in a slab, charge in r²SCAN's bands or a semimetal's gap on the k-mesh. They aren't statistical, and leave out the method's own error."}, "search": ["the learned potential PET-MAD, with D3's dispersion, relaxed 32 placings of 2 pairs of endings, and has a work of separation of 1.67 J/m² for this one", "Sc₂O₃ ends, before relaxing and in one cell of its face, in O, Sc₂ at 1.2 Å, Sc₂ at 1.5 Å, O₇ at 2.3 Å (the cut goes through a plane of O₈, and leaves it partly filled, with O)", "NdSe ends, before relaxing and in one cell of its face, in NdSe, NdSe at 3.0 Å", "the potential has no spin, and was given La in place of Nd"], "other_endings": ["in the same DFT with Sc₂O₃ ending in O₂, Sc₂ at 1.2 Å, Sc₂ at 1.5 Å, O₆ at 2.3 Å (the cut goes through a plane of O₈, and leaves it partly filled, with O₂), which ranks 0.36 J/m² behind: electron barrier 1.14 eV, hole barrier 4.55 eV, dipole −0.94 eV and work of separation 1.02 J/m², with a bare ionisation energy of 7.90 eV for Sc₂O₃ and Nd–O nearest across (its joined cell's furthest atom, of O, moved 0.41 Å)"], "bonding": "shortest distance across 2.25 Å (Nd–O, the film's atom first); contacts within 1.17 times their covalent radii and 0.7 Å of both atoms' shortest: Nd–O 10.3 per nm² at 2.25–2.84 Å, Se–Sc 5.2 per nm² at 2.68–2.88 Å, Nd–Sc 1.0 per nm² at 3.16 Å", "structure": {"cell_A": [[9.841, 0.0, 0.0], [0.0, 9.841, 0.0], [0.0, 0.0, 44.8]], "symbols": "O Sc Sc Sc Sc O O O O O O O O O O O Sc Sc Sc Sc Sc Sc Sc Sc O O O O O O O O O O O O Sc Sc Sc Sc Sc Sc Sc Sc O O O O O O O O O O O O Sc Sc Sc Sc Sc Sc Sc Sc O O O O O O O O O O O O Sc Sc Sc Sc Sc Sc Sc Sc O O O O O O O O O O O O Sc Sc Sc Sc Sc Sc Sc Sc O O O O O O O O O O O O Sc Sc Sc Sc Sc Sc Sc Sc O O O O O O O O O O O O Sc Sc Sc Sc Sc Sc Sc Sc O O O O O O O O O O O Sc Sc Sc Sc O Nd Se Nd Se Nd Se Nd Se Nd Se Nd Se Nd Se Nd Se Nd Se Nd Se Nd Se Nd Se Nd Se Nd Se Nd Se Nd Se Nd Se Nd Se Nd Se Nd Se", "substrate_atoms": 160, "positions_from_the_learned_potential_A": [[8.39, 6.14, 6.51], [4.57, 7.18, 7.7], [9.37, 7.32, 7.68], [2.41, 0.12, 8.03], [7.64, 4.93, 7.89], [1.34, 8.16, 8.23], [8.88, 3.5, 8.58], [6.15, 6.56, 8.5], [3.66, 1.53, 8.52], [3.5, 5.94, 8.62], [8.45, 8.69, 8.68], [6.58, 0.97, 8.71], [6.22, 3.91, 8.97], [1.18, 1.06, 9.13], [8.75, 6.11, 9.17], [3.91, 8.7, 8.73], [7.35, 7.49, 9.98], [7.42, 2.4, 9.69], [2.57, 2.32, 10.01], [2.43, 7.29, 9.91], [5.1, 0.45, 9.73], [9.69, 4.53, 10.08], [9.76, 9.53, 9.97], [5.03, 5.15, 9.92], [8.8, 1.18, 10.89], [3.89, 3.72, 10.86], [5.93, 8.7, 10.86], [1.1, 6.07, 10.83], [3.43, 1.04, 11.23], [1.53, 8.73, 11.14], [6.45, 6.02, 11.21], [8.31, 3.84, 11.27], [3.75, 6.43, 11.28], [6.11, 1.56, 11.29], [8.65, 8.36, 11.37], [1.2, 3.4, 11.19], [2.49, 4.91, 12.01], [7.33, 0.06, 12.02], [9.48, 2.44, 12.37], [0.35, 7.39, 12.37], [5.26, 7.39, 12.35], [4.62, 2.43, 12.37], [7.37, 4.92, 12.73], [2.47, 9.83, 12.71], [6.09, 3.4, 13.42], [3.75, 8.32, 13.42], [1.17, 1.52, 13.42], [8.67, 6.44, 13.42], [6.44, 8.78, 13.53], [8.32, 1.07, 13.53], [3.4, 3.85, 13.53], [1.52, 5.99, 13.53], [1.07, 8.67, 13.88], [5.99, 6.09, 13.88], [3.85, 1.17, 13.88], [8.78, 3.75, 13.88], [2.46, 2.46, 14.82], [2.46, 7.38, 14.82], [7.38, 7.38, 14.82], [7.38, 2.46, 14.82], [0.0, 5.27, 14.82], [4.92, 9.49, 14.82], [4.92, 4.57, 14.82], [0.0, 0.35, 14.82], [3.85, 6.09, 15.76], [8.78, 8.67, 15.76], [1.07, 3.75, 15.76], [5.99, 1.17, 15.76], [8.32, 5.99, 16.11], [6.44, 3.85, 16.11], [1.52, 1.07, 16.11], [3.4, 8.78, 16.11], [8.67, 1.52, 16.21], [1.17, 6.44, 16.21], [3.75, 3.4, 16.21], [6.09, 8.32, 16.21], [7.38, 0.0, 16.93], [2.46, 4.92, 16.93], [4.57, 7.38, 17.28], [5.27, 2.46, 17.28], [0.35, 2.46, 17.28], [9.49, 7.38, 17.28], [2.46, 0.0, 17.63], [7.38, 4.92, 17.63], [1.17, 8.32, 18.35], [8.67, 3.4, 18.35], [6.09, 6.44, 18.35], [3.75, 1.52, 18.35], [1.52, 3.85, 18.45], [3.4, 5.99, 18.45], [8.32, 8.78, 18.45], [6.44, 1.07, 18.45], [5.99, 3.75, 18.8], [1.07, 1.17, 18.8], [8.78, 6.09, 18.8], [3.85, 8.67, 18.8], [7.38, 7.38, 19.74], [7.38, 2.46, 19.74], [2.46, 2.46, 19.74], [2.46, 7.38, 19.74], [4.92, 0.35, 19.74], [0.0, 4.57, 19.74], [0.0, 9.49, 19.74], [4.92, 5.27, 19.74], [8.78, 1.17, 20.68], [3.85, 3.75, 20.68], [5.99, 8.67, 20.68], [1.07, 6.09, 20.68], [3.4, 1.07, 21.03], [1.52, 8.78, 21.03], [6.44, 5.99, 21.03], [8.32, 3.85, 21.03], [3.75, 6.44, 21.13], [6.09, 1.52, 21.13], [8.67, 8.32, 21.13], [1.17, 3.4, 21.13], [2.48, 4.89, 21.78], [7.36, 0.03, 21.78], [9.48, 2.47, 22.13], [0.37, 7.4, 22.13], [5.25, 7.4, 22.11], [4.56, 2.45, 22.16], [7.38, 4.93, 22.49], [2.47, 9.82, 22.5], [6.08, 3.48, 23.15], [3.75, 8.29, 23.3], [1.18, 1.5, 23.23], [8.7, 6.45, 23.38], [6.39, 8.85, 23.35], [8.28, 1.11, 23.34], [3.38, 3.79, 23.45], [1.57, 5.97, 23.3], [1.09, 8.64, 23.72], [6.01, 6.18, 23.72], [3.85, 1.12, 23.75], [8.73, 3.77, 23.71], [2.47, 2.34, 24.67], [2.53, 7.3, 24.6], [7.37, 7.58, 24.46], [7.31, 2.51, 24.58], [0.13, 5.23, 24.44], [4.79, 9.43, 24.73], [4.93, 4.68, 24.53], [9.79, 0.34, 24.47], [3.78, 5.91, 25.72], [8.78, 8.74, 25.57], [1.07, 3.71, 25.41], [5.96, 1.09, 25.61], [6.22, 3.81, 25.77], [1.3, 0.92, 25.92], [3.28, 8.57, 26.07], [8.49, 1.65, 26.14], [1.01, 6.46, 25.93], [3.42, 3.12, 26.54], [6.11, 8.23, 25.96], [7.37, 9.77, 26.6], [2.21, 4.93, 26.65], [5.28, 2.52, 26.92], [0.33, 2.4, 26.92], [1.0, 3.97, 28.05], [2.34, 6.12, 38.02], [3.33, 3.16, 38.29], [3.33, 3.16, 35.17], [2.34, 6.12, 35.14], [2.34, 6.13, 32.16], [3.34, 3.15, 32.19], [2.97, 3.08, 29.3], [2.37, 6.47, 29.06], [4.31, 0.21, 38.02], [5.3, 7.1, 38.29], [5.3, 7.1, 35.17], [4.31, 0.21, 35.14], [4.33, 0.19, 32.11], [5.3, 7.11, 32.06], [4.83, 7.33, 27.58], [4.69, 0.49, 28.84], [8.25, 8.09, 38.02], [9.24, 5.13, 38.29], [9.24, 5.13, 35.17], [8.25, 8.08, 35.14], [8.23, 8.1, 32.12], [9.23, 5.2, 32.15], [9.26, 5.24, 29.21], [8.04, 8.1, 28.85], [0.38, 2.18, 38.02], [1.36, 9.07, 38.29], [1.36, 9.07, 35.17], [0.37, 2.18, 35.14], [0.35, 2.19, 32.17], [1.38, 9.03, 32.16], [1.04, 8.65, 27.23], [0.74, 1.06, 29.23], [6.28, 4.15, 38.02], [7.27, 1.2, 38.29], [7.27, 1.19, 35.17], [6.28, 4.15, 35.14], [6.3, 4.15, 32.13], [7.22, 1.16, 32.27], [7.6, 1.48, 29.46], [6.04, 4.18, 29.01]], "relaxed_positions_A": [[8.39, 6.14, 6.51], [4.57, 7.18, 7.7], [9.37, 7.32, 7.68], [2.41, 0.12, 8.03], [7.64, 4.93, 7.89], [1.34, 8.16, 8.23], [8.88, 3.5, 8.58], [6.15, 6.56, 8.5], [3.66, 1.53, 8.52], [3.5, 5.94, 8.62], [8.45, 8.69, 8.68], [6.58, 0.97, 8.71], [6.22, 3.91, 8.97], [1.18, 1.06, 9.13], [8.75, 6.11, 9.17], [3.91, 8.7, 8.73], [7.35, 7.49, 9.98], [7.42, 2.4, 9.69], [2.57, 2.32, 10.01], [2.43, 7.29, 9.91], [5.1, 0.45, 9.73], [9.69, 4.53, 10.08], [9.76, 9.53, 9.97], [5.03, 5.15, 9.92], [8.8, 1.18, 10.89], [3.89, 3.72, 10.86], [5.93, 8.7, 10.86], [1.1, 6.07, 10.83], [3.43, 1.04, 11.23], [1.53, 8.73, 11.14], [6.45, 6.02, 11.21], [8.31, 3.84, 11.27], [3.75, 6.43, 11.28], [6.11, 1.56, 11.29], [8.65, 8.36, 11.37], [1.2, 3.4, 11.19], [2.49, 4.91, 12.01], [7.33, 0.06, 12.02], [9.48, 2.44, 12.37], [0.35, 7.39, 12.37], [5.26, 7.39, 12.35], [4.62, 2.43, 12.37], [7.37, 4.92, 12.73], [2.47, 9.83, 12.71], [6.09, 3.4, 13.42], [3.75, 8.32, 13.42], [1.17, 1.52, 13.42], [8.67, 6.44, 13.42], [6.44, 8.78, 13.53], [8.32, 1.07, 13.53], [3.4, 3.85, 13.53], [1.52, 5.99, 13.53], [1.07, 8.67, 13.88], [5.99, 6.09, 13.88], [3.85, 1.17, 13.88], [8.78, 3.75, 13.88], [2.46, 2.46, 14.82], [2.46, 7.38, 14.82], [7.38, 7.38, 14.82], [7.38, 2.46, 14.82], [0.0, 5.27, 14.82], [4.92, 9.49, 14.82], [4.92, 4.57, 14.82], [0.0, 0.35, 14.82], [3.85, 6.09, 15.76], [8.78, 8.67, 15.76], [1.07, 3.75, 15.76], [5.99, 1.17, 15.76], [8.32, 5.99, 16.11], [6.44, 3.85, 16.11], [1.52, 1.07, 16.11], [3.4, 8.78, 16.11], [8.67, 1.52, 16.21], [1.17, 6.44, 16.21], [3.75, 3.4, 16.21], [6.09, 8.32, 16.21], [7.38, 0.0, 16.93], [2.46, 4.92, 16.93], [4.57, 7.38, 17.28], [5.27, 2.46, 17.28], [0.35, 2.46, 17.28], [9.49, 7.38, 17.28], [2.46, 0.0, 17.63], [7.38, 4.92, 17.63], [1.17, 8.32, 18.35], [8.67, 3.4, 18.35], [6.09, 6.44, 18.35], [3.75, 1.52, 18.35], [1.52, 3.85, 18.45], [3.4, 5.99, 18.45], [8.32, 8.78, 18.45], [6.44, 1.07, 18.45], [5.99, 3.75, 18.8], [1.07, 1.17, 18.8], [8.78, 6.09, 18.8], [3.85, 8.67, 18.8], [7.38, 7.38, 19.74], [7.38, 2.46, 19.74], [2.46, 2.46, 19.74], [2.46, 7.38, 19.74], [4.92, 0.35, 19.74], [0.0, 4.57, 19.74], [0.0, 9.49, 19.74], [4.92, 5.27, 19.74], [8.78, 1.17, 20.68], [3.85, 3.75, 20.68], [5.99, 8.67, 20.68], [1.07, 6.09, 20.68], [3.4, 1.07, 21.03], [1.52, 8.78, 21.03], [6.44, 5.99, 21.03], [8.32, 3.85, 21.03], [3.75, 6.44, 21.13], [6.09, 1.52, 21.13], [8.67, 8.32, 21.13], [1.17, 3.4, 21.13], [2.47, 4.89, 21.83], [7.36, 0.02, 21.83], [9.48, 2.48, 22.18], [0.37, 7.39, 22.19], [5.28, 7.39, 22.17], [4.56, 2.45, 22.2], [7.38, 4.92, 22.53], [2.46, 9.83, 22.54], [6.08, 3.45, 23.17], [3.77, 8.3, 23.29], [1.17, 1.5, 23.22], [8.68, 6.45, 23.33], [6.43, 8.79, 23.36], [8.27, 1.11, 23.33], [3.39, 3.8, 23.42], [1.56, 5.98, 23.32], [1.08, 8.66, 23.72], [5.99, 6.13, 23.71], [3.85, 1.12, 23.74], [8.76, 3.77, 23.69], [2.47, 2.35, 24.7], [2.54, 7.3, 24.62], [7.4, 7.49, 24.58], [7.35, 2.52, 24.66], [0.05, 5.26, 24.57], [4.82, 9.42, 24.75], [4.93, 4.64, 24.59], [9.77, 0.36, 24.52], [3.84, 5.96, 25.74], [8.8, 8.73, 25.58], [1.1, 3.74, 25.39], [5.98, 1.08, 25.61], [6.22, 3.77, 25.79], [1.33, 0.95, 25.9], [3.3, 8.6, 26.07], [8.54, 1.58, 26.09], [1.1, 6.53, 25.94], [3.49, 3.15, 26.4], [6.09, 8.23, 25.98], [7.35, 9.75, 26.65], [2.26, 4.95, 26.64], [5.3, 2.49, 26.96], [0.33, 2.48, 26.92], [1.12, 4.01, 28.02], [2.26, 6.19, 37.75], [3.25, 3.24, 38.02], [3.25, 3.24, 34.9], [2.26, 6.19, 34.87], [2.25, 6.16, 31.96], [3.27, 3.21, 32.03], [3.0, 3.15, 29.2], [2.32, 6.58, 29.02], [4.23, 0.29, 37.75], [5.22, 7.18, 38.02], [5.22, 7.18, 34.9], [4.23, 0.29, 34.87], [4.29, 0.26, 31.86], [5.24, 7.18, 31.87], [4.77, 7.33, 27.56], [4.71, 0.51, 28.86], [8.17, 8.16, 37.75], [9.15, 5.21, 38.02], [9.15, 5.21, 34.9], [8.16, 8.16, 34.87], [8.2, 8.21, 31.9], [9.14, 5.3, 31.95], [9.27, 5.22, 29.01], [8.09, 8.22, 28.85], [0.29, 2.26, 37.75], [1.28, 9.15, 38.02], [1.28, 9.15, 34.9], [0.29, 2.26, 34.87], [0.25, 2.27, 31.85], [1.33, 9.09, 32.0], [1.08, 8.69, 27.17], [0.84, 1.07, 29.14], [6.2, 4.23, 37.75], [7.18, 1.27, 38.02], [7.18, 1.27, 34.9], [6.2, 4.22, 34.87], [6.25, 4.23, 31.92], [7.16, 1.27, 32.04], [7.75, 1.64, 29.26], [5.99, 4.26, 28.97]], "largest_force_eV_per_A": 0.064}, "notes_on_the_results": {"known_limit": "Against measurements of liquid metals on crystals with a gap, this method's works of separation did worse than predicting no change. They are those of ideal, clean faces, and can be many times the measured ones, above all on diamond, SiC and nitrides. ", "warnings": ["The slab of Sc₂O₃ carries a field, by which its levels are put 0.60 eV lower at the interface than in its middle. The values are less sure for that.", "Sc₂O₃'s bare levels, and so the dipole, are those of its partly filled plane, and may be far from a real surface's. So may the line-up, where the crystals hardly bond.", "The joined cell has rearranged, moving an atom of Nd in NdSe by 1.8 Å, and another search could end elsewhere."]}, "run_times": ["structure search with the learned potential PET-MAD and D3 (200 atoms): 475 s on 16 vCPUs (AMD EPYC).", "r²SCAN+rVV10 potentials and edges of a bulk crystal in our DFT code (40 atoms): 10 s on 16 vCPUs (Intel Xeon).", "HSE06 band edges of a bulk crystal in our DFT code (40 atoms): 41 s on 60 vCPUs (AMD EPYC).", "r²SCAN+rVV10 relaxation of a slab in our DFT code, 5 runs (40 to 200 atoms): 44 to 1,543 s each on 16 vCPUs (AMD EPYC, Intel Xeon).", "r²SCAN+rVV10 single point of a slab in our DFT code, 2 runs (200 atoms): 367 to 590 s each on 60 vCPUs (AMD EPYC, Intel Xeon).", "r²SCAN+rVV10 single point of a slab in our DFT code, 3 runs (40 to 160 atoms): 59 to 420 s each on 16 vCPUs (Intel Xeon)."]}